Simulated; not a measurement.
{"formula": "Li3TiF8", "space_group": "Cmcm", "property": "orbital make-up of the electronic states", "method": {"name": "r²SCAN, with Löwdin's projections of the states", "program": "our DFT code", "known_error": "In our tests on 61 crystals, our DFT code and VASP agreed within 0.05 eV on a centre and 1 point on a share nine times in ten, but another choice of orbitals often changes a share by 10 to 60% of itself, and typically moves a centre by 0.1 eV, or by 0.3 for an early metal's d and 0.7 for a metal's p."}, "notes": ["Our DFT code projects the states on free atoms' orbitals, made orthogonal by Löwdin's method, and our own script averages over energy, so counts and shares are approximate.", "A shell's centre is the mean energy of the middle 80% of its filled states, over all its element's atoms, and its marks are the means around their 10% and 90% points. Its count includes its share of the bonds, so a formally empty shell has one too.", "What a shell has below the lowest energy that is counted, as in the 2s bands of N, O and F, is left out, so its count can be short.", "Energies are from the valence-band top, and states are counted down to −12 eV. A shell may have gaps between its marks, so its centre is a mean and needn't be a level. Weight in a distant band can pull a mark far out, and the centre too.", "The shares of the highest filled and the lowest empty state are means over any states that are degenerate with them. Those within 0.3 eV can differ, since a flatter band nearby can outweigh that state.", "The rest of the states lies in shells that aren't named, such as most elements' outer s, or in no orbital, as between the atoms. Most metals' empty p shells aren't projected on, so their neighbours' counts and shares take in part of that weight.", "The remaining notes are on the crystal's structure and ground state.", "Where the moments lie on non-metals, the gap in r²SCAN can be far narrower than a hybrid functional's.", "r²SCAN can choose the wrong magnetic order, or give one to a crystal that really has none."], "caution": "The crystal's structure or ground state is in some doubt; see the notes after the results.", "values": {"filled_shells": {"Ti 3d": {"electrons_per_atom": 1.7, "centre_eV": -2.73, "lower_mark_eV": -3.3, "upper_mark_eV": -1.8}, "F 2p": {"electrons_per_atom": 5.6, "centre_eV": -1.46, "lower_mark_eV": -3.0, "upper_mark_eV": -0.4}}, "shares_within_0.3_eV_of_the_valence_band_top_percent": {"F 2p": 100}, "shares_within_0.3_eV_of_the_conduction_band_bottom_percent": {"F 2p": 98, "the rest": 2}, "shares_of_the_highest_filled_state_percent": {"F 2p": 100}, "shares_of_the_lowest_empty_state_percent": {"F 2p": 96, "the rest": 3}, "other_spins_edge_below_the_valence_band_top_eV": 0.05, "other_spins_edge_above_the_conduction_band_bottom_eV": 3.22, "top_and_bottom_have_opposite_spins": false}, "structure": {"cell": {"a": 6.602, "b": 12.652, "c": 6.471}, "sites": [["Li", "4c", 0, 0.0517, 0.25], ["Li", "8g", 0.2162, 0.3843, 0.25], ["Ti", "4c", 0, 0.6411, 0.25], ["F", "8f", 0, 0.075, 0.5452], ["F", "8f", 0, 0.3659, 0.0409], ["F", "8g", 0.199, 0.7429, 0.25], ["F", "8g", 0.2028, 0.5357, 0.25]], "relaxed_in": "r²SCAN", "starting_structure": "a guess, made by putting other elements into another crystal's structure, and relaxing or resizing it with learned potentials"}, "ground_state": {"method": "r²SCAN", "program": "our DFT code", "energy_above_hull_meV_per_atom": 48, "magnetic_order": "ferromagnetic", "kind_of_order_is_decided_in_this_method": false}, "notes_on_the_results": {"notes": ["The remaining notes are on the crystal's structure and ground state.", "The magnetic order is undecided, since the lowest states are too close to rank with confidence.", "The gap depends on the order: in r²SCAN and on the same k-points, another state, with opposed spins and no net moment, has a gap that is 0.19 eV wider."]}, "run_times": {"this_property": ["Our DFT code, r²SCAN single point with density of states (24 atoms, 100 k-points, 900-point k-mesh for the density of states, spin-polarised): 81 s on 16 vCPUs (Intel Xeon)."]}}